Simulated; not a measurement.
{"series": "Diffusion of N as an interstitial along grain boundaries of NiAl (CsCl type)", "what_changes": "the boundary", "about": "These values are gathered from the members' own records, and the series may have further members that aren't given here. A pair of members is compared in the methods that have both. The methods disagree on it if two put it in opposite orders, each by more than any stated margin, and it's otherwise too close to tell if one is within that margin. Signs are counted likewise. A percentage is null where the mean size is within the margin. Agreement between methods doesn't show that they're right.", "quantities": [{"quantity": "migration barrier in the easiest direction, in eV", "methods_and_checks": ["r²SCAN forms and saddles in the DFT code, from a learned potential's search, with the other methods as single points on those structures, scaled to their own lattices. They're at 0 K, with one defect in a small periodic cell. Each migration barrier counts from the lowest state in its own cell, so a boundary that binds the mover can have a higher one than the crystal and still carry more. A migration barrier leaves out the cost of forming the defect. Antisites weren't sought beside a guest, while one of the host's own defects stands for any small group that was found with that atom less or more. Too few measurements could be compared to pass or fail our migration barriers in conducting compounds. The mean error of r²SCAN was 1.56 eV for 3 loosely measured activation energies of guests in films of TiN (205% of their size, with all of ours too high). Such measurements disagree widely, and a film may have open gaps between its grains."], "members": [{"member": "Σ3 (112)[1-10] symmetric tilt boundary", "r²SCAN": 0.74, "PBEsol": 0.66, "RPBE": 0.59}, {"member": "Σ3 (111)[1-10] symmetric tilt boundary", "r²SCAN": 1.07, "PBEsol": 1.04, "RPBE": 0.9}, {"member": "Σ7 (321)[-111] symmetric tilt boundary", "r²SCAN": 0.72, "PBEsol": 0.69, "RPBE": 0.63}, {"member": "Σ5 (210)[001] symmetric tilt boundary", "r²SCAN": 0.78, "PBEsol": 0.67, "RPBE": 0.63}, {"member": "Σ9 (221)[1-10] symmetric tilt boundary", "r²SCAN": 0.75, "PBEsol": 0.69, "RPBE": 0.65}, {"member": "Σ5 (310)[001] symmetric tilt boundary", "PBEsol": 0.37}]}, {"quantity": "segregation energy of the lowest state, in eV (negative where it's bound)", "methods_and_checks": ["r²SCAN forms and saddles in the DFT code, from a learned potential's search, with the other methods as single points on those structures, scaled to their own lattices. They're at 0 K, with one defect in a small periodic cell. Each migration barrier counts from the lowest state in its own cell, so a boundary that binds the mover can have a higher one than the crystal and still carry more. A migration barrier leaves out the cost of forming the defect. Antisites weren't sought beside a guest, while one of the host's own defects stands for any small group that was found with that atom less or more. Too few measurements could be compared to pass or fail our migration barriers in conducting compounds. The mean error of r²SCAN was 1.56 eV for 3 loosely measured activation energies of guests in films of TiN (205% of their size, with all of ours too high). Such measurements disagree widely, and a film may have open gaps between its grains."], "members": [{"member": "Σ3 (112)[1-10] symmetric tilt boundary", "r²SCAN": -0.69, "PBEsol": -0.65, "RPBE": -0.61}, {"member": "Σ3 (111)[1-10] symmetric tilt boundary", "r²SCAN": -1.22, "PBEsol": -1.15, "RPBE": -1.08}, {"member": "Σ7 (321)[-111] symmetric tilt boundary", "r²SCAN": -1.15, "PBEsol": -1.09, "RPBE": -1.02}, {"member": "Σ5 (210)[001] symmetric tilt boundary", "r²SCAN": -1.75, "PBEsol": -1.58, "RPBE": -1.63}, {"member": "Σ9 (221)[1-10] symmetric tilt boundary", "r²SCAN": -1.35, "PBEsol": -1.28, "RPBE": -1.21}, {"member": "Σ5 (310)[001] symmetric tilt boundary", "r²SCAN": -1.37, "PBEsol": -1.27, "RPBE": -1.25}], "agreement": {"margin": 0.05, "all methods": {"on_each_member's_sign": {"agree": 6, "disagree": 0}, "on_each_pair's_order": {"agree": 14, "disagree": 0, "too_close_to_tell": 1}}, "PBEsol against r²SCAN": {"on_each_member's_sign": {"agree": 6, "disagree": 0}, "on_each_pair's_order": {"agree": 14, "disagree": 0, "too_close_to_tell": 1}, "mean_difference": 0.085, "mean_absolute_difference_as_percent_of_the_mean_size": 6.8, "mean_absolute_difference_in_changes_between_members_as_percent_of_their_mean_size": 12.6}, "RPBE against r²SCAN": {"on_each_member's_sign": {"agree": 6, "disagree": 0}, "on_each_pair's_order": {"agree": 14, "disagree": 0, "too_close_to_tell": 1}, "mean_difference": 0.122, "mean_absolute_difference_as_percent_of_the_mean_size": 9.7, "mean_absolute_difference_in_changes_between_members_as_percent_of_their_mean_size": 6.1}}}, {"quantity": "migration barrier in the easiest direction less the perfect crystal's, in eV", "methods_and_checks": ["r²SCAN forms and saddles in the DFT code, from a learned potential's search, with the other methods as single points on those structures, scaled to their own lattices. They're at 0 K, with one defect in a small periodic cell. Each migration barrier counts from the lowest state in its own cell, so a boundary that binds the mover can have a higher one than the crystal and still carry more. A migration barrier leaves out the cost of forming the defect. Antisites weren't sought beside a guest, while one of the host's own defects stands for any small group that was found with that atom less or more. Too few measurements could be compared to pass or fail our migration barriers in conducting compounds. The mean error of r²SCAN was 1.56 eV for 3 loosely measured activation energies of guests in films of TiN (205% of their size, with all of ours too high). Such measurements disagree widely, and a film may have open gaps between its grains."], "members": [{"member": "Σ3 (112)[1-10] symmetric tilt boundary", "r²SCAN": 0.2, "PBEsol": 0.15, "RPBE": 0.18}, {"member": "Σ3 (111)[1-10] symmetric tilt boundary", "r²SCAN": 0.53, "PBEsol": 0.53}, {"member": "Σ7 (321)[-111] symmetric tilt boundary", "r²SCAN": 0.18, "PBEsol": 0.18, "RPBE": 0.23}, {"member": "Σ5 (210)[001] symmetric tilt boundary", "r²SCAN": 0.24, "PBEsol": 0.16, "RPBE": 0.23}, {"member": "Σ9 (221)[1-10] symmetric tilt boundary", "r²SCAN": 0.21, "PBEsol": 0.18, "RPBE": 0.24}, {"member": "Σ5 (310)[001] symmetric tilt boundary", "r²SCAN": -0.04, "PBEsol": -0.14, "RPBE": 0.08}]}, {"quantity": "activation energy of that mover's dilute flux in the easiest direction less the perfect crystal's, in eV (with the segregation energy counted)", "methods_and_checks": ["r²SCAN forms and saddles in the DFT code, from a learned potential's search, with the other methods as single points on those structures, scaled to their own lattices. They're at 0 K, with one defect in a small periodic cell. Each migration barrier counts from the lowest state in its own cell, so a boundary that binds the mover can have a higher one than the crystal and still carry more. A migration barrier leaves out the cost of forming the defect. Antisites weren't sought beside a guest, while one of the host's own defects stands for any small group that was found with that atom less or more. Too few measurements could be compared to pass or fail our migration barriers in conducting compounds. The mean error of r²SCAN was 1.56 eV for 3 loosely measured activation energies of guests in films of TiN (205% of their size, with all of ours too high). Such measurements disagree widely, and a film may have open gaps between its grains."], "members": [{"member": "Σ3 (112)[1-10] symmetric tilt boundary"}, {"member": "Σ3 (111)[1-10] symmetric tilt boundary", "r²SCAN": -0.69, "PBEsol": -0.63, "RPBE": -0.58}, {"member": "Σ7 (321)[-111] symmetric tilt boundary", "r²SCAN": -0.97, "PBEsol": -0.9, "RPBE": -0.79}, {"member": "Σ5 (210)[001] symmetric tilt boundary", "r²SCAN": -1.51, "PBEsol": -1.42, "RPBE": -1.41}, {"member": "Σ9 (221)[1-10] symmetric tilt boundary", "r²SCAN": -1.13, "PBEsol": -1.1, "RPBE": -0.97}, {"member": "Σ5 (310)[001] symmetric tilt boundary", "r²SCAN": -1.41, "PBEsol": -1.41, "RPBE": -1.17}]}]}